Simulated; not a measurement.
{"formula": "Ga4B6O15", "space_group": "R3", "property": "lattice thermal conductivity", "of": {"temperature_K": 600}, "method": {"name": "the phonons' Boltzmann equation with three-phonon, four-phonon and isotope scattering, and wave-like tunnelling between branches, on forces from r²SCAN", "program": "The DFT code, phono3py 4.13 and FourPhonon 1.3, with our own scripts for the force constants", "known_error": "In our test of r²SCAN near 300 K on 44 crystals that are bonded in three dimensions, it lay typically 13% above single crystals' measured values and 50% above polycrystals', and one in ten was off by a factor of 2."}, "notes": ["The crystal is taken as perfectly ordered, and any mixing of its elements on one kind of site, as in a solid solution, would usually lower the conductivity, and greatly if their masses differ widely.", "The conductivity is a mean over directions, for the perfect lattice as it is at 0 K, whether or not that survives to this temperature.", "The force constants were fitted to the forces in 92 randomly displaced supercells, with Born charges found by perturbation theory with r²SCAN.", "The strongest bonds set the cubic forces' share, which says little of a loosely held atom.", "The carriers' medians are weighted by the heat that each mode carries, and that of the free path needn't be the product of the other two. These medians follow whichever modes still carry the heat, so more scattering can raise them.", "The carriers' speed along a direction is only its part that way, and the figures that name no direction are of the mean.", "Branches are counted from the lowest at each wavevector.", "The phonons' mesh has 189 wavevectors, and a listed mode's share of the heat is that of all its equivalent wavevectors together. The modes nearest Γ also stand for the longer waves that the mesh misses, so their shares, and those of the lowest frequencies, depend on the mesh.", "Tunnelling between branches is in the conductivity, and is left out of the shares of the heat and of the medians.", "An element's sites are numbered in the order in which the structure lists them.", "Wavevectors q are in the reciprocal axes of the conventional cell. After ≡ comes the shortest equivalent one.", "The remaining notes are on the crystal's structure and ground state.", "The gap in r²SCAN is typically 20 to 30% too narrow, by our tests."], "structure": {"cell": {"a": 11.854, "c": 6.572}, "sites": [["Ga", "3a", 0, 0, 0], ["Ga", "9b", 0.0283, 0.7707, 0.0593], ["B", "9b", 0.1832, 0.0448, 0.3174], ["B", "9b", 0.1953, 0.725, 0.3241], ["O", "9b", 0.0538, 0.1528, 0.1888], ["O", "9b", 0.0717, 0.6842, 0.2629], ["O", "9b", 0.1542, 0.1201, 0.8558], ["O", "9b", 0.1614, 0.0337, 0.5264], ["O", "9b", 0.1779, 0.7968, 0.9006]], "relaxed_in": "r²SCAN", "starting_structure": "a guess, made by putting other elements into another crystal's structure, and relaxing or resizing it with learned potentials"}, "values": {"conductivity_W_per_m_K": 3.6, "conductivity_by_axis_W_per_m_K": {"a": 2.6, "b": 2.6, "c": 5.7}, "isotopically_pure_conductivity_W_per_m_K": 3.6, "conductivity_in_100_nm_grains_W_per_m_K": 2.8, "conductivity_by_axis_within_one_100_nm_grain_W_per_m_K": {"a": 2.1, "b": 2.1, "c": 4.4}, "frequency_below_which_heat_is_carried_in_100_nm_grains_cm-1": {"50%": 75, "90%": 169}, "percent_of_heat_by_the_lowest_three_branches_in_100_nm_grains": 87, "lattice_thermal_diffusivity_mm2_per_s": 1.1, "isochoric_heat_capacity_MJ_per_m3_K": 3.2, "heat_carriers": {"median_free_path_nm": 26, "median_speed_km_per_s": 3.8, "median_lifetime_ps": 6.1, "percent_of_heat_capacity_that_carries_half_the_heat": 0.46}, "heat_carriers_along_the_best_direction": {"median_speed_km_per_s": 3.1, "median_lifetime_ps": 5.8, "percent_of_heat_capacity_that_carries_half_the_heat": 0.38}, "heat_carriers_along_the_worst_direction": {"median_speed_km_per_s": 2.7, "median_lifetime_ps": 6.4, "percent_of_heat_capacity_that_carries_half_the_heat": 0.22}, "frequency_below_which_heat_is_carried_cm-1": {"50%": 66, "90%": 129}, "percent_of_heat_by_frequency_cm-1": {"0 to 50": 24, "50 to 75": 34, "75 to 100": 25, "100 to 125": 5, "125 to 150": 3, "150 to 175": 1, "175 to 200": 1, "200 to 225": 1, "225 to 250": 1, "over 250": 4}, "percent_of_heat_by_branch": {"1": 32, "2": 32, "3": 26, "4": 1, "5": 0, "6": 0, "7 to 75": 8}, "modes_that_carry_the_most_heat": [{"branch": 2, "at": "q = (1/3, 0, 0)", "equivalent_wavevectors": 6, "frequency_cm-1": 47, "speed_km_per_s": 4.8, "lifetime_ps": 10, "percent_of_heat": 8.0}, {"branch": 3, "at": "q = (1/3, 0, 0)", "equivalent_wavevectors": 6, "frequency_cm-1": 63, "speed_km_per_s": 5.8, "lifetime_ps": 6.5, "percent_of_heat": 7.1}, {"branch": 1, "at": "q = (1/3, 0, 0)", "equivalent_wavevectors": 6, "frequency_cm-1": 36, "speed_km_per_s": 3.5, "lifetime_ps": 15, "percent_of_heat": 6.4}, {"branch": 2, "at": "q = (0, 1/3, 1/7)", "equivalent_wavevectors": 6, "frequency_cm-1": 52, "speed_km_per_s": 4.2, "lifetime_ps": 12, "percent_of_heat": 5.4}, {"branch": 3, "at": "q = (0, 0, 1/7)", "equivalent_wavevectors": 2, "frequency_cm-1": 69, "speed_km_per_s": 9.0, "lifetime_ps": 8.7, "percent_of_heat": 5.0}, {"branch": 3, "at": "q = (1/3, 0, 1/7)", "equivalent_wavevectors": 6, "frequency_cm-1": 89, "speed_km_per_s": 7.0, "lifetime_ps": 3.8, "percent_of_heat": 4.9}, {"branch": 1, "at": "q = (0, 1/3, 1/7)", "equivalent_wavevectors": 6, "frequency_cm-1": 42, "speed_km_per_s": 3.3, "lifetime_ps": 14, "percent_of_heat": 4.2}, {"branch": 3, "at": "q = (0, 1/3, 1/7)", "equivalent_wavevectors": 6, "frequency_cm-1": 94, "speed_km_per_s": 6.3, "lifetime_ps": 3.8, "percent_of_heat": 4.0}], "heat_capacity_weighted_anharmonic_linewidth_percent_of_frequency": 3.0, "cubic_forces_at_classical_thermal_displacements_percent_of_harmonic": 18, "four_phonon_percent_of_heat_carrying_phonons_scattering": 10, "tunnelling_percent_of_conductivity": 17}, "ground_state": {"method": "r²SCAN", "program": "dft", "energy_above_hull_meV_per_atom": 29, "magnetic_order": "none"}, "notes_on_the_results": {"notes": ["The conductivity would be 10% higher without four-phonon scattering, and unchanged in the relaxation-time approximation.", "Our own correction for the longest sound waves, which phono3py's mesh samples poorly, gives 18% of the conductivity.", "The grains' walls are taken to scatter every phonon. The conductivity in grains includes 0.62 W/(m K) of tunnelling, which was calculated again with the walls' scattering added to the modes' widths. The values by axis within one grain include tunnelling.", "Tunnelling isn't calculated again for the mean values without four-phonon scattering and with one isotope of each element, but is held at 0.62 W/(m K).", "By the fitted force constants, the lowest optical mode at Γ is 144 cm⁻¹, moving the atoms mostly perpendicular to c, with 62% of its kinetic energy on Ga (55% on Ga2) and 31% on O (20% on O4); and the lowest mode of the waves that double the cell, at q = (0, 1/2, 1) ≡ (1/2, 1/2, 0), is 58 cm⁻¹, moving the atoms mostly perpendicular to c, with 52% of its kinetic energy on Ga (38% on Ga2 and 14% on Ga1) and 39% on O. A mode can be low because its atoms are heavy, so these shares needn't show which atom is held most loosely.", "A separate calculation of its harmonic spectrum, by frozen waves, found no imaginary mode at its own wavevectors."]}, "run_times": {"this_property": ["Drawing of randomly displaced supercells: 3 s on 4 vCPUs (Intel Xeon).", "r²SCAN single point, 68 runs: from 8 s (75 atoms, 2×2×2 k-mesh) to 27 s (125 atoms, 9 k-points) on 16 vCPUs (AMD EPYC), summing to 13 min.", "r²SCAN single point, 28 runs: from 15 s (125 atoms, 1 k-point) to 23 s (100 atoms, 2 k-points) on 4 vCPUs (AMD EPYC), summing to 8.7 min.", "r²SCAN DFPT permittivity and Born charges with their ground state (25 atoms, 32 k-points, further k-points of its own for the field's response): 13 s on 16 vCPUs (AMD EPYC).", "phono3py and FourPhonon, phonon Boltzmann transport with three-phonon scattering and randomly sampled four-phonon processes, after a fit of force constants to given forces (25 atoms, 189 three-phonon q-points): 13 min on 16 vCPUs (AMD EPYC).", "Together these used 7.4 vCPU-hours."]}}